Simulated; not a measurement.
{"formula": "Y5Bi3S", "space_group": "P6_3/mcm", "property": "plasma frequency and Fermi velocity", "method": {"name": "r²SCAN+rVV10", "program": "The DFT code and BoltzTraP2 26.3.1", "known_error": "In our tests on 28 metals, its plasma frequencies missed the measured ones by 13% in the median and were mostly too high, most of all in the magnets Fe and FeSn, at 1.7 and 2.6 times the measured."}, "notes": ["BoltzTraP2 interpolated the bands from 297 irreducible k-points. The sums over the Fermi surface are at 300 K, without spin–orbit coupling. The plasma frequency is Drude's, unscreened. All electrons are taken to have one mean free path λ, which isn't calculated. Correlations that make electrons heavier are left out.", "These are the figures of the magnetic order that is given, and can change much with that order."], "caution": "The crystal's structure or ground state is in some doubt; see the notes after the results.", "structure": {"cell": {"a": 9.115, "c": 6.565}, "sites": [["Y", "4d", "1/3", "2/3", 0], ["Y", "6g", 0.2484, 0, 0.25], ["Bi", "6g", 0.6045, 0, 0.25], ["S", "2b", 0, 0, 0]], "relaxed_in": "r²SCAN+rVV10", "starting_structure": "a guess, made by putting other elements into another crystal's structure, and relaxing or resizing it with learned potentials"}, "values": {"plasma_frequency_eV": 2.17, "rms_fermi_velocity_1e5_m_per_s": 2.9, "resistivity_times_mean_free_path_1e-16_ohm_m2": 32.9, "lowest_plasma_frequency_eV": 1.72, "highest_plasma_frequency_eV": 2.87, "resistivity_times_mean_free_path_along_best_axis_1e-16_ohm_m2": 20.0, "resistivity_times_mean_free_path_along_worst_axis_1e-16_ohm_m2": 48.6}, "ground_state": {"method": "r²SCAN+rVV10", "program": "dft", "energy_above_hull_meV_per_atom": 0, "magnetic_order": "antiferromagnetic", "kind_of_order_is_decided_in_this_method": false}, "notes_on_the_results": {"notes": ["The plasma frequency is 1.72 eV in the ab plane and 2.87 along c, with a root mean square of 2.17. On their own k-mesh, these sums have 0.56 states per eV and atom at the Fermi level.", "The resistivity times λ is 48.6 × 10⁻¹⁶ Ω m² in the ab plane and 20.0 along c, with a harmonic mean of 32.9.", "The remaining notes are on the crystal's structure and ground state.", "The magnetic order is undecided, since the lowest states are too close to rank with confidence. DFT often gives a metal weak moments that the real one lacks, so this one's may not be real."]}, "run_times": {"this_property": ["r²SCAN+rVV10 single point with band energies, 7 runs (18 atoms, 288 k-points, spin-polarised): from 47 s (bands at 20 k-points) to 3.6 min (bands at 320 k-points) on 16 vCPUs (AMD EPYC), summing to 15 min.", "BoltzTraP2, band interpolation and Boltzmann transport, 4 runs (18 atoms, 16 bands): from 5 s (20 irreducible k-points) to 6 s (297 irreducible k-points) on 4 vCPUs (AMD EPYC), summing to 21 s.", "Together these used 4.1 vCPU-hours."]}}